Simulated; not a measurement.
{"series": "Adsorption of the hydrides of C, N, O and F on Ge(100)-(2×1), with one OH and one H on each dimer, and every OH on the same side of the row, beyond DFT", "what_changes": "the element", "about": "These values are gathered from the members' own records, and the series may have further members that aren't given here. A pair of members is compared in the methods that have both. The methods disagree on it if two put it in opposite orders, each by more than any stated margin, and it's otherwise too close to tell if one is within that margin. Signs are counted likewise. A percentage is null where the mean size is within the margin. Agreement between methods doesn't show that they're right.", "quantities": [{"quantity": "adsorption energy, in eV", "methods_and_checks": ["Plane-wave PAW DFT, with one adsorbate in a periodic slab's cell. A learned potential proposed the poses, r²SCAN+rVV10 relaxed the best, and the other functionals took its lowest structure, which they relaxed again on metals and left as it was elsewhere, so another form may be lower in them. Each value is for the lowest structure found in which the adsorbate stays whole, counted from the clean slab and the free adsorbate, and is negative for binding. A member that reacted in every start, or in effect in its lowest structure, is missing. Reactions weren't searched for and no barrier was calculated, so a member with no remark on a lower product may be only metastable too. Members can also differ in their cell, as each one's coverage shows, and unlike surfaces in their slab's thickness and in how fully they're ended. The methods beyond DFT are single points on r²SCAN+rVV10's structures. The RPA takes the whole slab and PBEsol's orbitals, and rSE adds renormalised single excitations. A CCSD(T)-corrected value is RPA+rSE's on the slab, or failing that r²SCAN+rVV10's, plus CCSD(T)'s difference from it on a capped cluster."], "members": [{"member": "NH3", "note": "0.8 per nm²; hydrogen-bonded; in r²SCAN+rVV10 its class is unchecked against measurements; in RPA+rSE its class is unchecked against measurements", "RPA+rSE": -0.67, "RPA": -0.54, "r²SCAN+rVV10": -0.68, "rev-vdW-DF2": -0.66, "RPBE-D3": -0.62, "HSE06-D3": -0.67, "ωB97M-V": -0.6}, {"member": "H2O", "note": "0.8 per nm²; hydrogen-bonded; in r²SCAN+rVV10 its class is unchecked against measurements; in RPA+rSE its class is unchecked against measurements", "RPA+rSE": -0.69, "RPA": -0.57, "r²SCAN+rVV10": -0.71, "rev-vdW-DF2": -0.66, "RPBE-D3": -0.58, "HSE06-D3": -0.66, "ωB97M-V": -0.67}, {"member": "HF", "note": "0.8 per nm²; hydrogen-bonded; in r²SCAN+rVV10 its class is unchecked against measurements; in RPA+rSE its class is unchecked against measurements", "RPA+rSE": -0.76, "RPA": -0.63, "r²SCAN+rVV10": -0.81, "rev-vdW-DF2": -0.76, "RPBE-D3": -0.66, "HSE06-D3": -0.75, "ωB97M-V": -0.74}], "agreement": {"margin": 0.05, "all methods": {"on_each_member's_sign": {"agree": 3, "disagree": 0}, "on_each_pair's_order": {"agree": 1, "disagree": 0, "too_close_to_tell": 2}}, "RPA against RPA+rSE": {"on_each_member's_sign": {"agree": 3, "disagree": 0}, "on_each_pair's_order": {"agree": 2, "disagree": 0, "too_close_to_tell": 1}, "mean_difference": 0.127, "mean_absolute_difference_as_percent_of_the_mean_size": 17.9, "mean_absolute_difference_in_changes_between_members_as_percent_of_their_mean_size": 11.1}, "r²SCAN+rVV10 against RPA+rSE": {"on_each_member's_sign": {"agree": 3, "disagree": 0}, "on_each_pair's_order": {"agree": 2, "disagree": 0, "too_close_to_tell": 1}, "mean_difference": -0.0267, "mean_absolute_difference_as_percent_of_the_mean_size": 3.8, "mean_absolute_difference_in_changes_between_members_as_percent_of_their_mean_size": 44.4}, "rev-vdW-DF2 against RPA+rSE": {"on_each_member's_sign": {"agree": 3, "disagree": 0}, "on_each_pair's_order": {"agree": 2, "disagree": 0, "too_close_to_tell": 1}, "mean_difference": 0.0133, "mean_absolute_difference_as_percent_of_the_mean_size": 1.9, "mean_absolute_difference_in_changes_between_members_as_percent_of_their_mean_size": 33.3}, "RPBE-D3 against RPA+rSE": {"on_each_member's_sign": {"agree": 3, "disagree": 0}, "on_each_pair's_order": {"agree": 1, "disagree": 0, "too_close_to_tell": 2}, "mean_difference": 0.0867, "mean_absolute_difference_as_percent_of_the_mean_size": 12.3, "mean_absolute_difference_in_changes_between_members_as_percent_of_their_mean_size": 66.7}, "HSE06-D3 against RPA+rSE": {"on_each_member's_sign": {"agree": 3, "disagree": 0}, "on_each_pair's_order": {"agree": 2, "disagree": 0, "too_close_to_tell": 1}, "mean_difference": 0.0133, "mean_absolute_difference_as_percent_of_the_mean_size": 1.9, "mean_absolute_difference_in_changes_between_members_as_percent_of_their_mean_size": 33.3}, "ωB97M-V against RPA+rSE": {"on_each_member's_sign": {"agree": 3, "disagree": 0}, "on_each_pair's_order": {"agree": 2, "disagree": 0, "too_close_to_tell": 1}, "mean_difference": 0.0367, "mean_absolute_difference_as_percent_of_the_mean_size": 5.2, "mean_absolute_difference_in_changes_between_members_as_percent_of_their_mean_size": 55.6}}}]}